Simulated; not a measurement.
{"series": "The 180° wall on (110), with the tetragonal pattern reversed and the polar layers in register, moving so that the threefold oxygens pass through the cations' plane, into the next tetrahedron along c, in Hf₀.₅Zr₀.₅O₂ (ordered, in planes that alternate along c), on its own relaxed lattice, with a defect at (0.25, 0.25, 0.25) of the non-polar parent's cell, in a supercell of 216 sites", "what_changes": "the defect", "about": "These values are gathered from the members' own records, and the series may have further members that aren't given here. A pair of members is compared in the methods that have both. The methods disagree on it if two put it in opposite orders, each by more than any stated margin, and it's otherwise too close to tell if one is within that margin. Signs are counted likewise. A percentage is null where the mean size is within the margin. Agreement between methods doesn't show that they're right.", "quantities": [{"quantity": "the defect's binding energy to the wall, in eV", "methods_and_checks": ["Plane-wave PAW DFT at 0 K in the DFT code. The structures are r²SCAN+rVV10's, and the other methods are single points on those, scaled to their own lattices. No measured binding energy was found. In cells of 1.5 to 2.25 times the area, those of 54 cases in wurtzites changed on average by 7% of their mean size (one more took another form), three in PbTiO₃ by 27% and nine in HfO₂ by 23%."], "members": [{"member": "N in place of O, with a charge of −1", "note": "The clean barrier in this cell is 20% above that of the same wall in its narrowest cell, for equal areas.", "r²SCAN+rVV10": -0.008, "r²SCAN": -0.012, "PBEsol": -0.008, "LDA": -0.003, "HSE06": -0.013}, {"member": "a vacancy of O, neutral", "note": "The clean barrier in this cell is 20% above that of the same wall in its narrowest cell, for equal areas.", "r²SCAN+rVV10": 0.039, "r²SCAN": 0.037, "PBEsol": 0.05, "LDA": 0.053, "HSE06": 0.033}, {"member": "a vacancy of O, with a charge of +2", "note": "The clean barrier in this cell is 20% above that of the same wall in its narrowest cell, for equal areas.", "r²SCAN+rVV10": 0.016, "r²SCAN": 0.051, "PBEsol": 0.012, "LDA": -0.029, "HSE06": 0.094}], "agreement": {"margin": 0.02, "all methods": {"on_each_member's_sign": {"agree": 1, "disagree": 1, "too_close_to_tell": 1}, "on_each_pair's_order": {"agree": 1, "disagree": 2}}, "r²SCAN against r²SCAN+rVV10": {"on_each_member's_sign": {"agree": 1, "disagree": 0, "too_close_to_tell": 2}, "on_each_pair's_order": {"agree": 2, "disagree": 0, "too_close_to_tell": 1}, "mean_difference": 0.00967, "mean_absolute_difference_as_percent_of_the_mean_size": 65.1, "mean_absolute_difference_in_changes_between_members_as_percent_of_their_mean_size": 83.0}, "PBEsol against r²SCAN+rVV10": {"on_each_member's_sign": {"agree": 1, "disagree": 0, "too_close_to_tell": 2}, "on_each_pair's_order": {"agree": 2, "disagree": 0, "too_close_to_tell": 1}, "mean_difference": 0.00233, "mean_absolute_difference_as_percent_of_the_mean_size": 23.8, "mean_absolute_difference_in_changes_between_members_as_percent_of_their_mean_size": 31.9}, "LDA against r²SCAN+rVV10": {"on_each_member's_sign": {"agree": 1, "disagree": 0, "too_close_to_tell": 2}, "on_each_pair's_order": {"agree": 2, "disagree": 1}, "mean_difference": -0.00867, "mean_absolute_difference_as_percent_of_the_mean_size": 101.6, "mean_absolute_difference_in_changes_between_members_as_percent_of_their_mean_size": 125.5}, "HSE06 against r²SCAN+rVV10": {"on_each_member's_sign": {"agree": 1, "disagree": 0, "too_close_to_tell": 2}, "on_each_pair's_order": {"agree": 2, "disagree": 1}, "mean_difference": 0.0223, "mean_absolute_difference_as_percent_of_the_mean_size": 141.3, "mean_absolute_difference_in_changes_between_members_as_percent_of_their_mean_size": 178.7}}}, {"quantity": "the barrier of the step through the defect, as the mean of its two directions, less the clean wall's, in eV", "methods_and_checks": ["Plane-wave PAW DFT at 0 K in the DFT code. The structures are r²SCAN+rVV10's, and the other methods are single points on those, scaled to their own lattices. These barriers are for a periodic cell, and none has been checked against a measurement. In AlN eight defects' effects on one changed by 100% of their mean size, on average, in a cell of twice the area."], "members": [{"member": "N in place of O, with a charge of −1", "note": "The clean barrier in this cell is 20% above that of the same wall in its narrowest cell, for equal areas.", "r²SCAN+rVV10": -0.03, "r²SCAN": -0.029, "PBEsol": -0.037, "LDA": -0.04, "HSE06": -0.033}, {"member": "a vacancy of O, neutral", "note": "The clean barrier in this cell is 20% above that of the same wall in its narrowest cell, for equal areas.", "r²SCAN+rVV10": -0.007, "r²SCAN": -0.014, "PBEsol": -0.009, "LDA": -0.011, "HSE06": -0.014}, {"member": "a vacancy of O, with a charge of +2", "note": "The clean barrier in this cell is 20% above that of the same wall in its narrowest cell, for equal areas. Band 4 has more humps than its images resolve, so a lower form or path may have been missed.", "r²SCAN+rVV10": 0.269, "r²SCAN": 0.266, "PBEsol": 0.25, "LDA": 0.272, "HSE06": 0.283}], "agreement": {"margin": 0.02, "all methods": {"on_each_member's_sign": {"agree": 2, "disagree": 0, "too_close_to_tell": 1}, "on_each_pair's_order": {"agree": 2, "disagree": 0, "too_close_to_tell": 1}}, "r²SCAN against r²SCAN+rVV10": {"on_each_member's_sign": {"agree": 2, "disagree": 0, "too_close_to_tell": 1}, "on_each_pair's_order": {"agree": 2, "disagree": 0, "too_close_to_tell": 1}, "mean_difference": -0.003, "mean_absolute_difference_as_percent_of_the_mean_size": 3.6, "mean_absolute_difference_in_changes_between_members_as_percent_of_their_mean_size": 2.7}, "PBEsol against r²SCAN+rVV10": {"on_each_member's_sign": {"agree": 2, "disagree": 0, "too_close_to_tell": 1}, "on_each_pair's_order": {"agree": 3, "disagree": 0}, "mean_difference": -0.00933, "mean_absolute_difference_as_percent_of_the_mean_size": 9.2, "mean_absolute_difference_in_changes_between_members_as_percent_of_their_mean_size": 5.7}, "LDA against r²SCAN+rVV10": {"on_each_member's_sign": {"agree": 2, "disagree": 0, "too_close_to_tell": 1}, "on_each_pair's_order": {"agree": 3, "disagree": 0}, "mean_difference": -0.00367, "mean_absolute_difference_as_percent_of_the_mean_size": 5.6, "mean_absolute_difference_in_changes_between_members_as_percent_of_their_mean_size": 4.3}, "HSE06 against r²SCAN+rVV10": {"on_each_member's_sign": {"agree": 2, "disagree": 0, "too_close_to_tell": 1}, "on_each_pair's_order": {"agree": 2, "disagree": 0, "too_close_to_tell": 1}, "mean_difference": 0.00133, "mean_absolute_difference_as_percent_of_the_mean_size": 7.8, "mean_absolute_difference_in_changes_between_members_as_percent_of_their_mean_size": 7.0}}}, {"quantity": "the highest climb to pass the defect, in the harder direction, less the clean wall's barrier, in eV", "methods_and_checks": ["Plane-wave PAW DFT at 0 K in the DFT code. The structures are r²SCAN+rVV10's, and the other methods are single points on those, scaled to their own lattices. These barriers are for a periodic cell, and none has been checked against a measurement. In AlN eight defects' effects on one changed by 100% of their mean size, on average, in a cell of twice the area."], "members": [{"member": "N in place of O, with a charge of −1", "note": "The clean barrier in this cell is 20% above that of the same wall in its narrowest cell, for equal areas.", "r²SCAN+rVV10": 0.174, "r²SCAN": 0.18, "PBEsol": 0.174, "LDA": 0.176, "HSE06": 0.185}, {"member": "a vacancy of O, neutral", "note": "The clean barrier in this cell is 20% above that of the same wall in its narrowest cell, for equal areas.", "r²SCAN+rVV10": 0.069, "r²SCAN": 0.066, "PBEsol": 0.083, "LDA": 0.09, "HSE06": 0.058}, {"member": "a vacancy of O, with a charge of +2", "note": "The clean barrier in this cell is 20% above that of the same wall in its narrowest cell, for equal areas. Band 4 has more humps than its images resolve, so a lower form or path may have been missed.", "r²SCAN+rVV10": 0.277, "r²SCAN": 0.275, "PBEsol": 0.257, "LDA": 0.309, "HSE06": 0.309}], "agreement": {"margin": 0.02, "all methods": {"on_each_member's_sign": {"agree": 3, "disagree": 0}, "on_each_pair's_order": {"agree": 3, "disagree": 0}}, "r²SCAN against r²SCAN+rVV10": {"on_each_member's_sign": {"agree": 3, "disagree": 0}, "on_each_pair's_order": {"agree": 3, "disagree": 0}, "mean_difference": 0.000333, "mean_absolute_difference_as_percent_of_the_mean_size": 2.1, "mean_absolute_difference_in_changes_between_members_as_percent_of_their_mean_size": 4.3}, "PBEsol against r²SCAN+rVV10": {"on_each_member's_sign": {"agree": 3, "disagree": 0}, "on_each_pair's_order": {"agree": 3, "disagree": 0}, "mean_difference": -0.002, "mean_absolute_difference_as_percent_of_the_mean_size": 6.5, "mean_absolute_difference_in_changes_between_members_as_percent_of_their_mean_size": 16.3}, "LDA against r²SCAN+rVV10": {"on_each_member's_sign": {"agree": 3, "disagree": 0}, "on_each_pair's_order": {"agree": 3, "disagree": 0}, "mean_difference": 0.0183, "mean_absolute_difference_as_percent_of_the_mean_size": 10.6, "mean_absolute_difference_in_changes_between_members_as_percent_of_their_mean_size": 14.4}, "HSE06 against r²SCAN+rVV10": {"on_each_member's_sign": {"agree": 3, "disagree": 0}, "on_each_pair's_order": {"agree": 3, "disagree": 0}, "mean_difference": 0.0107, "mean_absolute_difference_as_percent_of_the_mean_size": 10.4, "mean_absolute_difference_in_changes_between_members_as_percent_of_their_mean_size": 20.7}}}]}